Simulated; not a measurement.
{"material": "amorphous Sr₆₀Si₃₅Al₅ oxynitride with 16% N", "family": "silicate, aluminate and oxynitride glasses", "design": {"Al": 5, "Mg": 0, "Sr": 60, "La": 0, "Y": 0, "Sc": 0, "Ta": 0, "Ti": 0, "nitrogen": 16}, "nominal_atomic_percent": {"Sr": 26.39, "Si": 15.4, "Al": 2.2, "O": 47.05, "N": 8.96}, "method": "One small cell of this glass, which a learned potential quenched from the melt. r²SCAN in the DFT code relaxed the atoms without spin, in a cell whose volume the potential had set, and HSE06 was run on the result. A gap lies between a cell's highest filled and lowest empty levels at Γ, so tail and defect states count. The formation energy is from the elements' crystals and O₂ and N₂ molecules, with no correction. The quench is many orders of magnitude faster than any real melt's, and the glass has no hydrogen or pores, so a deposited film may be denser or lighter. This composition may crystallise, unmix or lose nitrogen when it is really melted.", "check_against_measurements": "None of these values has been checked against measurements.", "atoms_in_the_cell": {"Al": 2, "N": 8, "O": 39, "Si": 13, "Sr": 22}, "shows_crystalline_order": false, "formation_energy_ev_per_atom": -2.811, "r2scan_gap_ev": 2.706, "hse06_gap_ev": 3.552, "relaxation": {"converged": true, "steps": 8, "energy_change_ev": -0.135, "largest_force_left_ev_per_angstrom": 0.053}, "structure_from_the_learned_potential": {"cubic_cell_side_angstrom": 10.96, "positions_angstrom": {"Al": [[1.426, 7.117, 0.401], [7.715, 2.661, 4.867]], "N": [[1.655, 10.078, 8.048], [6.502, 1.374, 10.106], [8.433, 2.323, 0.945], [1.842, 8.533, 10.364], [4.596, 4.329, 9.823], [8.282, 3.458, 6.403], [8.247, 3.562, 9.286], [4.183, 0.159, 9.075]], "O": [[1.816, 7.313, 7.8], [1.482, 8.136, 4.787], [0.3, 1.55, 6.493], [3.269, 0.568, 1.759], [0.75, 0.2, 2.815], [7.685, 5.729, 7.824], [3.966, 9.886, 6.591], [1.33, 7.152, 2.178], [0.699, 5.687, 4.209], [8.032, 0.957, 4.916], [5.801, 0.54, 2.67], [8.875, 3.117, 3.507], [1.353, 2.037, 0.898], [8.216, 8.968, 3.221], [9.855, 9.344, 0.385], [2.35, 5.601, 0.023], [6.088, 3.242, 4.48], [6.453, 9.68, 9.256], [6.476, 8.112, 5.146], [4.851, 6.541, 0.519], [10.516, 8.411, 8.834], [4.579, 5.321, 6.597], [8.761, 6.816, 4.697], [8.279, 7.647, 10.204], [10.242, 4.852, 7.731], [10.272, 4.36, 1.567], [4.014, 9.754, 3.649], [8.855, 9.106, 5.963], [7.728, 4.888, 1.836], [10.666, 6.772, 0.013], [1.547, 2.486, 8.857], [9.288, 1.059, 9.655], [2.149, 2.342, 3.481], [3.976, 4.147, 1.524], [1.933, 3.62, 6.483], [2.893, 1.23, 6.882], [5.03, 9.485, 1.222], [6.422, 0.719, 7.448], [3.263, 6.367, 3.854]], "Si": [[1.826, 1.281, 2.281], [9.844, 8.06, 10.35], [1.713, 6.905, 3.764], [4.515, 10.572, 2.332], [3.194, 10.75, 7.751], [8.086, 8.327, 4.726], [1.594, 2.207, 7.24], [5.897, 0.25, 8.934], [8.666, 4.362, 7.799], [4.013, 5.153, 0.208], [1.338, 8.575, 8.754], [8.089, 2.084, 10.205], [8.844, 3.659, 1.911]], "Sr": [[7.669, 8.174, 7.908], [2.742, 5.07, 8.264], [5.998, 2.837, 2.013], [7.025, 5.54, 10.43], [3.704, 7.6, 6.043], [9.006, 0.76, 7.14], [1.607, 4.347, 2.152], [6.802, 5.494, 5.526], [3.682, 3.915, 4.808], [5.11, 7.562, 2.724], [0.469, 0.025, 10.394], [4.28, 8.675, 10.112], [9.271, 0.382, 2.97], [5.911, 3.204, 7.959], [10.696, 7.131, 6.359], [5.881, 10.745, 5.197], [3.542, 2.078, 10.509], [9.603, 6.722, 2.359], [10.676, 3.706, 5.346], [10.701, 3.693, 10.115], [1.823, 10.564, 5.022], [7.413, 10.093, 0.489]]}}, "structure_relaxed_by_dft": {"cubic_cell_side_angstrom": 10.96, "positions_angstrom": {"Al": [[1.409, 7.079, 0.369], [7.721, 2.687, 4.861]], "N": [[1.634, 10.098, 8.067], [6.475, 1.4, 10.144], [8.454, 2.244, 0.989], [1.84, 8.497, 10.344], [4.614, 4.386, 9.798], [8.271, 3.477, 6.417], [8.337, 3.521, 9.314], [4.16, 0.199, 9.076]], "O": [[1.832, 7.334, 7.752], [1.436, 8.132, 4.753], [0.274, 1.607, 6.529], [3.267, 0.504, 1.717], [0.765, 0.219, 2.819], [7.668, 5.697, 7.871], [3.973, 9.857, 6.635], [1.31, 7.117, 2.15], [0.636, 5.694, 4.192], [8.019, 0.979, 4.911], [5.696, 0.62, 2.851], [8.912, 3.129, 3.513], [1.386, 2.04, 0.896], [8.192, 8.988, 3.227], [9.898, 9.285, 0.39], [2.323, 5.553, 10.958], [6.124, 3.331, 4.45], [6.419, 9.707, 9.253], [6.436, 8.052, 5.086], [4.804, 6.584, 0.521], [10.515, 8.382, 8.815], [4.563, 5.356, 6.551], [8.761, 6.826, 4.692], [8.28, 7.647, 10.191], [10.251, 4.879, 7.726], [10.297, 4.329, 1.562], [3.981, 9.722, 3.668], [8.739, 9.112, 5.972], [7.749, 4.834, 1.78], [10.651, 6.707, 10.925], [1.588, 2.525, 8.833], [9.186, 0.903, 9.687], [2.245, 2.314, 3.451], [4.001, 4.173, 1.511], [1.966, 3.615, 6.451], [2.879, 1.204, 6.846], [5.141, 9.534, 1.308], [6.418, 0.76, 7.473], [3.21, 6.342, 3.84]], "Si": [[1.855, 1.269, 2.264], [9.855, 8.025, 10.334], [1.667, 6.89, 3.743], [4.517, 10.586, 2.396], [3.181, 10.751, 7.759], [8.05, 8.31, 4.706], [1.611, 2.217, 7.223], [5.872, 0.295, 8.953], [8.686, 4.355, 7.818], [4.011, 5.17, 0.19], [1.346, 8.573, 8.737], [8.103, 2.039, 10.243], [8.875, 3.62, 1.907]], "Sr": [[7.609, 8.162, 7.917], [2.758, 5.086, 8.222], [5.998, 2.81, 1.987], [7.031, 5.514, 10.422], [3.695, 7.608, 5.987], [8.988, 0.785, 7.154], [1.638, 4.311, 2.158], [6.8, 5.493, 5.548], [3.723, 3.896, 4.797], [5.084, 7.567, 2.733], [0.453, 0.022, 10.403], [4.262, 8.783, 10.22], [9.277, 0.39, 3.004], [5.916, 3.226, 7.994], [10.676, 7.159, 6.366], [5.898, 10.73, 5.239], [3.55, 2.109, 10.51], [9.623, 6.675, 2.38], [10.672, 3.728, 5.371], [10.791, 3.845, 10.095], [1.877, 10.56, 4.992], [7.512, 10.096, 0.401]]}}, "run_times": ["a learned potential's quench at 7 K/ps in LAMMPS, 4 melts to a run, 4 runs (398 to 400 atoms): 2,754 to 3,419 s each on 4 vCPUs (AMD EPYC).", "a learned potential's quench of 6 small cells in LAMMPS (80 atoms): 174 s on 4 vCPUs (AMD EPYC).", "r²SCAN relaxation, 6 runs (79 to 84 atoms): 22 to 82 s each on 16 vCPUs (AMD EPYC, Intel Xeon).", "r²SCAN single point, 6 runs (79 to 84 atoms): 11 to 35 s each on 16 vCPUs (Intel Xeon).", "HSE06 single point, 6 runs (79 to 84 atoms): 25 to 48 s each on 16 vCPUs (Intel Xeon)."]}